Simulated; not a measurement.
{"formula": "SrCuN", "space_group": "C2/c", "property": "band gap", "method": {"name": "HSE06, without phonons or spin–orbit coupling, but for the values that name the coupling", "program": "dft", "known_error": "In our tests on 80 compounds of Cu or Ag, HSE06 missed the measured gap by 0.35 eV on average, and was usually too narrow."}, "notes": ["Coordinates of k are in the reciprocal axes of the conventional cell."], "values": {"band_gap_eV": 1.37, "gap_type": "direct", "valence_top_at": "zone-boundary point k = (1, 0, 0)", "conduction_bottom_at": "zone-boundary point k = (1, 0, 0)", "least_direct_gap_eV": 1.37, "band_gap_with_spin_orbit_eV": 1.36}, "structure": {"cell": {"a": 13.924, "b": 5.345, "c": 8.946, "beta": 103.41}, "sites": [["Sr", "4e", 0, 0.2719, 0.25], ["Sr", "8f", 0.1682, 0.2366, 0.6262], ["Cu", "4c", 0.25, 0.25, 0], ["Cu", "8f", 0.0723, 0.2448, 0.9333], ["N", "4a", 0, 0, 0], ["N", "8f", 0.1615, 0.4797, 0.884]], "relaxed_in": "r²SCAN", "starting_structure": "a guess, made by putting other elements into another crystal's structure, and relaxing or resizing it with learned potentials"}, "ground_state": {"method": "r²SCAN", "program": "dft", "energy_above_hull_meV_per_atom": 0, "band_gap_eV": 0.58, "magnetic_order": "none"}, "notes_on_the_results": {"notes": ["The gap with spin–orbit coupling is HSE06's, less the 0.01 eV that the coupling takes from the gap in r²SCAN on this structure."]}, "run_times": {"this_property": ["HSE06 single point with band energies (18 atoms, 50 k-points, bands at 4 k-points): 37 s on 16 vCPUs (AMD EPYC).", "r²SCAN+SOC single point with band energies (18 atoms, 50 k-points, with a search for the band edges over many further k-points): 20 s on 16 vCPUs (AMD EPYC).", "Together these used 15 vCPU-minutes.", "Of these, the runs added for a study of the band edges with spin–orbit coupling (methods run: r²SCAN+SOC) used 5.3 vCPU-minutes.", "A calculation may also rest on runs that weren't added for it."]}}